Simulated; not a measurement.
{"series": "Adsorption of compounds of Mo on Si(100)-(2×1), with one OH and one H on each dimer, and every OH on the same side of the row, beyond DFT", "what_changes": "the ligands", "about": "These values are gathered from the members' own records, and the series may have further members that aren't given here. A pair of members is compared in the methods that have both. The methods disagree on it if two put it in opposite orders, each by more than any stated margin, and it's otherwise too close to tell if one is within that margin. Signs are counted likewise. A percentage is null where the mean size is within the margin. Agreement between methods doesn't show that they're right.", "quantities": [{"quantity": "adsorption energy, in eV", "methods_and_checks": ["Plane-wave PAW DFT, with one adsorbate in a periodic slab's cell. A learned potential proposed the poses, r²SCAN+rVV10 relaxed the best, and the other functionals took its lowest structure, which they relaxed again on metals and left as it was elsewhere, so another form may be lower in them. Each value is for the lowest structure found in which the adsorbate stays whole, counted from the clean slab and the free adsorbate, and is negative for binding. A member that reacted in every start, or in effect in its lowest structure, is missing. Reactions weren't searched for and no barrier was calculated, so a member with no remark on a lower product may be only metastable too. Members can also differ in their cell, as each one's coverage shows, and unlike surfaces in their slab's thickness and in how fully they're ended. The methods beyond DFT are single points on r²SCAN+rVV10's structures. The RPA takes the whole slab and PBEsol's orbitals, and rSE adds renormalised single excitations. A CCSD(T)-corrected value is RPA+rSE's on the slab, or failing that r²SCAN+rVV10's, plus CCSD(T)'s difference from it on a capped cluster."], "members": [{"member": "MoO2Cl2", "note": "0.8 per nm²; Mo bonded to the surface's O at 2.26 Å, hydrogen-bonded; counted from a metastable form of the clean slab; the search also met a lower product of a reaction, at -1.41 eV in r²SCAN+rVV10; in r²SCAN+rVV10 its class is unchecked against measurements; in CCSD(T) its class is unchecked against measurements", "CCSD(T)-corrected": -0.97, "RPA+rSE": -1.11, "RPA": -0.76, "r²SCAN+rVV10": -0.95, "rev-vdW-DF2": -0.83, "RPBE-D3": -0.72, "HSE06-D3": -1.05, "ωB97M-V": -0.96}, {"member": "Mo(CO)6", "note": "0.8 per nm²; no bond to the surface; counted from a metastable form of the clean slab; in r²SCAN+rVV10 its class is unchecked against measurements; in CCSD(T) its class is unchecked against measurements", "CCSD(T)-corrected": -0.46, "RPA+rSE": -0.49, "RPA": -0.36, "r²SCAN+rVV10": -0.48, "rev-vdW-DF2": -0.39, "RPBE-D3": -0.42, "HSE06-D3": -0.56, "ωB97M-V": -0.56}], "agreement": {"margin": 0.05, "all methods": {"on_each_member's_sign": {"agree": 2, "disagree": 0}, "on_each_pair's_order": {"agree": 1, "disagree": 0}}, "RPA+rSE against CCSD(T)-corrected": {"on_each_member's_sign": {"agree": 2, "disagree": 0}, "on_each_pair's_order": {"agree": 1, "disagree": 0}, "mean_difference": -0.085, "mean_absolute_difference_as_percent_of_the_mean_size": 11.9, "mean_absolute_difference_in_changes_between_members_as_percent_of_their_mean_size": 21.6}, "RPA against CCSD(T)-corrected": {"on_each_member's_sign": {"agree": 2, "disagree": 0}, "on_each_pair's_order": {"agree": 1, "disagree": 0}, "mean_difference": 0.155, "mean_absolute_difference_as_percent_of_the_mean_size": 21.7, "mean_absolute_difference_in_changes_between_members_as_percent_of_their_mean_size": 21.6}, "r²SCAN+rVV10 against CCSD(T)-corrected": {"on_each_member's_sign": {"agree": 2, "disagree": 0}, "on_each_pair's_order": {"agree": 1, "disagree": 0}, "mean_difference": 0.0, "mean_absolute_difference_as_percent_of_the_mean_size": 2.8, "mean_absolute_difference_in_changes_between_members_as_percent_of_their_mean_size": 7.8}, "rev-vdW-DF2 against CCSD(T)-corrected": {"on_each_member's_sign": {"agree": 2, "disagree": 0}, "on_each_pair's_order": {"agree": 1, "disagree": 0}, "mean_difference": 0.105, "mean_absolute_difference_as_percent_of_the_mean_size": 14.7, "mean_absolute_difference_in_changes_between_members_as_percent_of_their_mean_size": 13.7}, "RPBE-D3 against CCSD(T)-corrected": {"on_each_member's_sign": {"agree": 2, "disagree": 0}, "on_each_pair's_order": {"agree": 1, "disagree": 0}, "mean_difference": 0.145, "mean_absolute_difference_as_percent_of_the_mean_size": 20.3, "mean_absolute_difference_in_changes_between_members_as_percent_of_their_mean_size": 41.2}, "HSE06-D3 against CCSD(T)-corrected": {"on_each_member's_sign": {"agree": 2, "disagree": 0}, "on_each_pair's_order": {"agree": 1, "disagree": 0}, "mean_difference": -0.09, "mean_absolute_difference_as_percent_of_the_mean_size": 12.6, "mean_absolute_difference_in_changes_between_members_as_percent_of_their_mean_size": 3.9}, "ωB97M-V against CCSD(T)-corrected": {"on_each_member's_sign": {"agree": 2, "disagree": 0}, "on_each_pair's_order": {"agree": 1, "disagree": 0}, "mean_difference": -0.045, "mean_absolute_difference_as_percent_of_the_mean_size": 7.7, "mean_absolute_difference_in_changes_between_members_as_percent_of_their_mean_size": 21.6}}}]}